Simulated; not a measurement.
{"material": "Aea2 Si₂CN₄(100) on I-43d Th₃P₄(110)", "family": "junctions of semiconductors and insulators", "design": {"substrate": "Th3P4", "film": "Si2CN4", "fit": 1}, "method": "One abrupt interface between two stoichiometric slabs in vacuum, at 0 K, with the film strained to the substrate. Indices are on the axes of each space group's standard setting. Each crystal was relaxed beforehand in r²SCAN+rVV10 in VASP. The learned potential PET-MAD ranked its faces and endings, and with D3 chose the arrangement, and but for magnetic metals and some other magnets set the film's thinning and inner displacements and each slab's far face, which DFT holds as they are. r²SCAN+rVV10 in our DFT code (PAW, 480 eV, dipole correction) relaxed up to 6 Å on each side of the interface, and the same atoms of each slab alone, for up to three pairs of endings. The values are those of the pair with the highest work of separation less the cost of its two cuts, which is the potential's less what the bare slabs gain in DFT. Band edges are those of the unstrained bulk crystals in HSE06, plus any spin–orbit shift from r²SCAN in VASP, lined up by the atoms' potentials in each slab's middle, and followed to the interface along any field there.", "check_against_measurements": {"summary": "The valence offsets were compared with published measurements on 103 pairs, whatever face was measured, and the conduction offsets on 40, many of them derived from measured gaps. They were 0.91 and 0.93 eV off (root mean square). Half of the valence offsets were within 0.38 eV, but 19 missed by over 1 eV, and the worst by 3.9 eV. Sorted afterwards, those with a face that is said to be made neutral by a partly filled plane, or with a warning of a field, did no better than predicting no change, and those with a gap of over 6 eV were about 1.2 eV off. The work and the dipole are unchecked. About a fifth of the library was added after this comparison: most of its magnets, ordered alloys and semimetals, every crystal of over 24 atoms, and those with Pr, Nd or a noble gas.", "properties": {"valence offset": {"bar": "missed, with a mean error in a change of 0.92 eV, against a bar of 0.35 and 1.76 for predicting no change", "least_change_taken_as_resolved": "0.95 eV"}, "conduction offset": {"bar": "missed, with a mean error in a change of 0.70 eV, against a bar of 0.35 and 1.42 for predicting no change", "least_change_taken_as_resolved": "0.95 eV"}}}, "known_limit": "Our DFT code often warns that a k-mesh, which is shifted off Γ, lacks the crystal's symmetry. For 107 bulk crystals with that warning, the HSE06 gaps were within 0.1 eV of VASP's. Its effect on the slabs is untested.", "warnings": ["Nothing tests how far the two crystals would react in time, or whether this interface could be grown. Other faces, endings or oxygen contents can give very different values."], "caution": "Some of these results are doubtful; see the notes after them.", "substrate": {"formula": "Th3P4", "space_group": "I-43d", "lattice_lengths_A": [8.649, 8.649, 8.649], "face": "(110)", "cells_in_the_ending": 1, "outer_planes_before_relaxing": "P, ThP at 0.9 Å, Th at 1.5 Å, ThP at 2.2 Å (the cut goes through a plane of P₂, and leaves it partly filled, with P)", "on_the_relaxed_bare_face": "each element's outermost atom lies at a depth of 0.0 Å for P and 0.8 Å for Th", "hse06_gap_eV": 0.55, "r2scan_rvv10_gap_without_spin_orbit_coupling_eV": 0.49, "spin_orbit_coupling_included": true, "bare_ionisation_energy_eV": 4.96, "bare_electron_affinity_eV": 4.41}, "film": {"formula": "Si2CN4", "space_group": "Aea2", "lattice_lengths_A": [5.447, 13.937, 4.835], "face": "(100)", "cells_in_the_ending": 1, "outer_planes_before_relaxing": "SiN, CN₂ at 0.7 Å, SiN at 1.3 Å, SiN at 2.8 Å", "on_the_relaxed_bare_face": "each element's outermost atom lies at a depth of 0.0 Å for N, 0.5 Å for Si and 0.5 Å for C", "note": "The lattice lengths are the unstrained crystal's, and the bare levels the strained film's.", "hse06_gap_eV": 5.77, "r2scan_rvv10_gap_without_spin_orbit_coupling_eV": 4.9, "spin_orbit_coupling_included": false, "bare_ionisation_energy_eV": 7.81, "bare_electron_affinity_eV": 2.04}, "fit": "3 cells of Si₂CN₄(100) on 2 of Th₃P₄(110), with [011] along [1-1-1], in 105.8 Å² and 259 atoms; the film is strained by +3.3% and +1.4% in the plane and −1.5% along its normal", "values": {"valence_offset_eV": -1.67, "conduction_offset_eV": 3.55, "work_of_separation_J_per_m2": 1.34, "shortest_distance_across_A": 2.18, "interface_dipole_eV": 1.18, "alignment": "straddling (type I), with the lower conduction edge in Th₃P₄ and the higher valence edge in Th₃P₄"}, "standard_errors": {}, "definitions": {"valence_offset_eV": "The film's valence edge less the substrate's.", "conduction_offset_eV": "The film's conduction edge less the substrate's.", "work_of_separation_J_per_m2": "The energy to part the interface into two relaxed slabs, with the film still strained.", "shortest_distance_across_A": "The shortest distance between an atom of the substrate and one of the film.", "interface_dipole_eV": "How far joining raises the film's levels against the substrate's, from where a common vacuum level puts them."}, "search": ["the learned potential PET-MAD, with D3's dispersion, relaxed 32 placings, and has a work of separation of 1.37 J/m² for this one", "Th₃P₄ ends, before relaxing and in one cell of its face, in P, ThP at 0.9 Å, Th at 1.5 Å, ThP at 2.2 Å (the cut goes through a plane of P₂, and leaves it partly filled, with P)", "Si₂CN₄ ends, before relaxing and in one cell of its face, in SiN, CN₂ at 0.7 Å, SiN at 1.3 Å, SiN at 2.8 Å"], "other_endings": [], "bonding": "shortest distance across 2.18 Å (Si–P, the film's atom first); contacts within 1.17 times their covalent radii and 0.7 Å of both atoms' shortest: Si–P 0.9 per nm² at 2.18 Å, N–Th 2.8 per nm² at 2.27–2.37 Å, Si–Th 0.9 per nm² at 3.07 Å", "structure": {"cell_A": [[7.491, 0.0, 0.0], [2.497, 14.125, 0.0], [0.0, 0.0, 57.6]], "symbols": "P Th P Th P Th P P Th P Th P Th P P Th P Th P Th P P Th P Th P Th P P Th P Th P Th P P Th P Th P Th P P Th P Th P Th P P Th P Th P Th P P Th P Th P Th P P Th P Th P Th P P Th P Th P Th P P Th P Th P Th P P Th P Th P Th P P Th P Th P Th P P Th P Th P Th P P Th P Th P Th P N Si N C N Si N N Si N C N Si N N Si N C N Si N N Si N C N Si N N Si N C N Si N N Si N C N Si N N Si N C N Si N N Si N C N Si N N Si N C N Si N N Si N C N Si N N Si N C N Si N N Si N C N Si N N Si N C N Si N N Si N C N Si N N Si N C N Si N N Si N C N Si N N Si N C N Si N N Si N C N Si N N Si N C N Si N N Si N C N Si N N Si N C N Si N", "substrate_atoms": 112, "positions_from_the_learned_potential_A": [[0.76, 3.3, 7.28], [7.09, 5.73, 8.13], [4.13, 0.65, 8.15], [6.73, 1.59, 8.84], [4.27, 5.62, 9.08], [2.9, 3.06, 9.28], [7.87, 4.24, 10.34], [1.59, 0.66, 10.28], [1.91, 6.64, 11.02], [5.28, 2.33, 11.17], [5.57, 5.28, 11.72], [2.86, 4.05, 12.3], [0.6, 2.22, 12.53], [5.07, 14.12, 13.27], [6.32, 0.0, 13.27], [4.37, 2.21, 14.03], [6.63, 4.08, 14.23], [1.87, 5.3, 14.8], [1.64, 2.32, 15.36], [5.62, 6.62, 15.56], [5.39, 0.66, 16.32], [4.14, 4.19, 16.32], [6.87, 3.09, 17.09], [7.88, 5.85, 17.28], [3.12, 1.77, 17.85], [0.39, 0.55, 18.42], [3.12, 5.74, 18.62], [5.07, 3.53, 19.38], [1.32, 3.53, 19.38], [6.87, 5.74, 20.15], [4.14, 0.55, 20.34], [6.87, 1.77, 20.91], [4.14, 5.85, 21.48], [3.12, 3.09, 21.68], [7.88, 4.19, 22.44], [1.64, 0.66, 22.44], [1.87, 6.62, 23.2], [5.39, 2.32, 23.4], [5.62, 5.3, 23.97], [2.89, 4.08, 24.54], [0.62, 2.21, 24.73], [2.57, 0.0, 25.5], [6.32, 0.0, 25.5], [4.35, 2.24, 26.16], [6.62, 4.1, 26.44], [1.88, 5.32, 27.1], [1.58, 2.35, 27.47], [5.63, 6.67, 27.84], [5.35, 0.69, 28.27], [4.16, 4.19, 28.54], [6.8, 3.0, 29.26], [8.08, 5.53, 29.72], [2.98, 1.61, 29.78], [0.52, 0.69, 30.44], [3.41, 5.5, 30.97], [5.17, 2.06, 31.38], [5.75, 10.36, 7.28], [4.6, 12.79, 8.13], [1.63, 7.71, 8.15], [4.23, 8.65, 8.84], [9.27, 12.68, 9.08], [7.89, 10.12, 9.28], [5.37, 11.3, 10.34], [6.59, 7.72, 10.28], [6.9, 13.7, 11.02], [2.78, 9.4, 11.17], [3.07, 12.34, 11.72], [7.85, 11.11, 12.3], [5.6, 9.28, 12.53], [7.56, 7.06, 13.27], [3.82, 7.06, 13.27], [1.87, 9.27, 14.03], [4.14, 11.15, 14.23], [6.87, 12.36, 14.8], [6.63, 9.38, 15.36], [3.12, 13.68, 15.56], [2.89, 7.72, 16.32], [9.13, 11.25, 16.32], [4.37, 10.15, 17.09], [5.39, 12.91, 17.28], [8.11, 8.83, 17.85], [5.39, 7.62, 18.42], [8.11, 12.8, 18.62], [2.57, 10.59, 19.38], [6.32, 10.59, 19.38], [4.37, 12.8, 20.15], [1.64, 7.62, 20.34], [4.37, 8.83, 20.91], [9.13, 12.91, 21.48], [8.11, 10.15, 21.68], [5.39, 11.25, 22.44], [6.63, 7.72, 22.44], [6.87, 13.68, 23.2], [2.89, 9.38, 23.4], [3.12, 12.36, 23.97], [7.88, 11.15, 24.54], [5.62, 9.27, 24.73], [7.56, 7.06, 25.5], [3.82, 7.06, 25.5], [1.8, 9.26, 26.35], [4.11, 11.07, 26.47], [6.86, 12.31, 27.04], [6.57, 9.4, 27.81], [3.17, 13.66, 27.71], [2.81, 7.74, 28.63], [9.15, 11.33, 28.51], [4.19, 10.16, 29.45], [5.46, 12.77, 29.53], [8.06, 8.41, 30.55], [5.3, 7.66, 30.58], [8.15, 13.25, 30.72], [1.96, 10.87, 31.47], [1.44, 5.99, 50.32], [1.56, 4.47, 49.79], [7.8, 3.36, 49.81], [6.6, 3.13, 49.75], [3.78, 7.54, 49.69], [2.16, 7.07, 49.27], [2.96, 3.87, 49.01], [2.28, 6.28, 47.68], [3.22, 4.81, 47.54], [4.87, 5.16, 47.29], [5.97, 5.6, 47.05], [7.09, 6.0, 46.82], [8.61, 6.71, 46.47], [2.6, 3.74, 46.31], [1.77, 6.09, 44.99], [1.98, 4.37, 44.81], [7.91, 3.75, 44.46], [6.83, 3.24, 44.3], [4.11, 7.37, 44.14], [2.44, 7.16, 43.8], [3.18, 3.92, 43.63], [2.34, 6.28, 42.3], [3.28, 4.81, 42.13], [4.94, 5.02, 41.79], [6.0, 5.59, 41.63], [7.08, 6.1, 41.47], [8.63, 6.73, 41.12], [2.61, 3.74, 40.93], [1.77, 6.09, 39.63], [1.98, 4.37, 39.45], [7.91, 3.75, 39.09], [6.83, 3.24, 38.93], [4.11, 7.37, 38.78], [2.44, 7.16, 38.43], [3.18, 3.92, 38.27], [2.33, 6.26, 36.94], [3.27, 4.81, 36.77], [4.88, 5.23, 36.48], [6.01, 5.6, 36.29], [7.15, 5.92, 36.11], [8.63, 6.69, 35.76], [2.68, 3.72, 35.53], [1.75, 6.08, 34.25], [2.04, 4.39, 34.05], [8.04, 3.61, 33.71], [6.85, 3.52, 33.91], [3.56, 8.14, 33.71], [2.18, 7.31, 33.06], [3.18, 4.03, 32.8], [7.27, 10.7, 50.32], [7.38, 9.18, 49.79], [6.14, 8.07, 49.81], [4.93, 7.84, 49.75], [9.61, 12.25, 49.69], [7.99, 11.77, 49.27], [8.79, 8.57, 49.01], [8.11, 10.98, 47.68], [9.05, 9.52, 47.54], [3.2, 9.87, 47.29], [4.3, 10.31, 47.05], [5.42, 10.7, 46.82], [6.95, 11.42, 46.47], [8.42, 8.44, 46.31], [7.6, 10.8, 44.99], [7.8, 9.08, 44.81], [6.25, 8.46, 44.46], [5.17, 7.95, 44.3], [2.45, 12.08, 44.14], [8.27, 11.87, 43.8], [9.0, 8.63, 43.63], [8.17, 10.98, 42.3], [9.1, 9.52, 42.13], [3.28, 9.73, 41.79], [4.34, 10.3, 41.63], [5.42, 10.81, 41.47], [6.97, 11.44, 41.12], [8.43, 8.45, 40.93], [7.6, 10.8, 39.63], [7.8, 9.08, 39.45], [6.25, 8.46, 39.09], [5.17, 7.95, 38.93], [2.45, 12.08, 38.78], [8.27, 11.87, 38.43], [9.0, 8.63, 38.27], [8.14, 10.98, 36.95], [9.07, 9.51, 36.76], [3.22, 9.87, 36.42], [4.31, 10.38, 36.28], [5.41, 10.86, 36.14], [6.96, 11.45, 35.78], [8.39, 8.41, 35.6], [7.61, 10.74, 34.31], [7.54, 9.01, 34.19], [5.9, 8.53, 34.2], [4.74, 8.32, 33.93], [2.59, 12.36, 34.15], [8.63, 11.8, 33.39], [8.29, 8.34, 32.81], [3.11, 1.28, 50.32], [5.72, 13.88, 49.79], [4.47, 12.78, 49.81], [3.27, 12.55, 49.75], [5.45, 2.83, 49.69], [3.83, 2.36, 49.27], [7.12, 13.28, 49.01], [3.95, 1.57, 47.68], [4.88, 0.1, 47.54], [6.53, 0.46, 47.29], [7.63, 0.89, 47.05], [1.26, 1.29, 46.82], [2.78, 2.01, 46.47], [6.76, 13.15, 46.31], [3.44, 1.39, 44.99], [6.14, 13.79, 44.81], [4.58, 13.17, 44.46], [3.5, 12.66, 44.3], [5.78, 2.67, 44.14], [4.11, 2.45, 43.8], [7.34, 13.34, 43.63], [4.0, 1.57, 42.3], [4.94, 0.1, 42.13], [6.61, 0.31, 41.79], [0.18, 0.88, 41.63], [1.26, 1.39, 41.47], [2.81, 2.02, 41.12], [6.77, 13.16, 40.93], [3.44, 1.39, 39.63], [6.14, 13.79, 39.45], [4.58, 13.17, 39.09], [3.5, 12.66, 38.93], [5.78, 2.67, 38.78], [4.11, 2.45, 38.43], [7.34, 13.34, 38.27], [4.03, 1.57, 36.93], [5.0, 0.13, 36.79], [6.63, 0.52, 36.49], [0.25, 0.9, 36.22], [1.38, 1.23, 35.94], [2.89, 1.98, 35.68], [6.89, 13.19, 35.57], [3.63, 1.41, 34.16], [6.4, 13.78, 34.01], [4.86, 13.09, 33.67], [3.73, 12.73, 33.91], [5.66, 3.41, 34.1], [4.31, 2.75, 33.25], [7.6, 13.16, 32.92]], "relaxed_positions_A": [[0.76, 3.3, 7.28], [7.09, 5.73, 8.13], [4.13, 0.65, 8.15], [6.73, 1.59, 8.84], [4.27, 5.62, 9.08], [2.9, 3.06, 9.28], [7.87, 4.24, 10.34], [1.59, 0.66, 10.28], [1.91, 6.64, 11.02], [5.28, 2.33, 11.17], [5.57, 5.28, 11.72], [2.86, 4.05, 12.3], [0.6, 2.22, 12.53], [5.07, 14.12, 13.27], [6.32, 0.0, 13.27], [4.37, 2.21, 14.03], [6.63, 4.08, 14.23], [1.87, 5.3, 14.8], [1.64, 2.32, 15.36], [5.62, 6.62, 15.56], [5.39, 0.66, 16.32], [4.14, 4.19, 16.32], [6.87, 3.09, 17.09], [7.88, 5.85, 17.28], [3.12, 1.77, 17.85], [0.39, 0.55, 18.42], [3.12, 5.74, 18.62], [5.07, 3.53, 19.38], [1.32, 3.53, 19.38], [6.87, 5.74, 20.15], [4.14, 0.55, 20.34], [6.87, 1.77, 20.91], [4.14, 5.85, 21.48], [3.12, 3.09, 21.68], [7.88, 4.19, 22.44], [1.64, 0.66, 22.44], [1.87, 6.62, 23.2], [5.39, 2.32, 23.4], [5.62, 5.3, 23.97], [2.89, 4.08, 24.54], [0.62, 2.21, 24.73], [2.57, 0.0, 25.5], [6.32, 0.0, 25.5], [4.38, 2.25, 26.15], [6.66, 4.12, 26.44], [1.92, 5.3, 27.11], [1.63, 2.32, 27.44], [5.67, 6.67, 27.8], [5.33, 0.71, 28.28], [4.2, 4.2, 28.52], [6.82, 3.01, 29.23], [8.21, 5.39, 29.79], [2.98, 1.71, 29.8], [0.55, 0.73, 30.49], [3.51, 5.47, 30.99], [5.17, 2.28, 31.41], [5.75, 10.36, 7.28], [4.6, 12.79, 8.13], [1.63, 7.71, 8.15], [4.23, 8.65, 8.84], [9.27, 12.68, 9.08], [7.89, 10.12, 9.28], [5.37, 11.3, 10.34], [6.59, 7.72, 10.28], [6.9, 13.7, 11.02], [2.78, 9.4, 11.17], [3.07, 12.34, 11.72], [7.85, 11.11, 12.3], [5.6, 9.28, 12.53], [7.56, 7.06, 13.27], [3.82, 7.06, 13.27], [1.87, 9.27, 14.03], [4.14, 11.15, 14.23], [6.87, 12.36, 14.8], [6.63, 9.38, 15.36], [3.12, 13.68, 15.56], [2.89, 7.72, 16.32], [9.13, 11.25, 16.32], [4.37, 10.15, 17.09], [5.39, 12.91, 17.28], [8.11, 8.83, 17.85], [5.39, 7.62, 18.42], [8.11, 12.8, 18.62], [2.57, 10.59, 19.38], [6.32, 10.59, 19.38], [4.37, 12.8, 20.15], [1.64, 7.62, 20.34], [4.37, 8.83, 20.91], [9.13, 12.91, 21.48], [8.11, 10.15, 21.68], [5.39, 11.25, 22.44], [6.63, 7.72, 22.44], [6.87, 13.68, 23.2], [2.89, 9.38, 23.4], [3.12, 12.36, 23.97], [7.88, 11.15, 24.54], [5.62, 9.27, 24.73], [7.56, 7.06, 25.5], [3.82, 7.06, 25.5], [1.83, 9.21, 26.36], [4.07, 11.09, 26.53], [6.86, 12.35, 27.05], [6.68, 9.42, 27.74], [3.17, 13.67, 27.77], [2.88, 7.69, 28.6], [9.25, 11.4, 28.99], [4.35, 10.1, 29.39], [5.47, 12.83, 29.55], [8.16, 8.2, 30.6], [5.39, 7.63, 30.59], [8.09, 13.51, 30.76], [1.82, 10.82, 31.17], [1.43, 6.03, 50.36], [1.55, 4.51, 49.83], [7.79, 3.41, 49.84], [6.59, 3.18, 49.79], [3.77, 7.58, 49.72], [2.16, 7.11, 49.31], [2.95, 3.91, 49.05], [2.27, 6.32, 47.72], [3.21, 4.85, 47.57], [4.86, 5.21, 47.33], [5.96, 5.65, 47.08], [7.08, 6.04, 46.85], [8.6, 6.76, 46.51], [2.59, 3.78, 46.34], [1.76, 6.14, 45.03], [1.97, 4.42, 44.85], [7.9, 3.8, 44.5], [6.82, 3.28, 44.34], [4.1, 7.42, 44.18], [2.43, 7.21, 43.84], [3.17, 3.97, 43.67], [2.33, 6.32, 42.34], [3.27, 4.85, 42.17], [4.94, 5.07, 41.82], [5.99, 5.63, 41.67], [7.07, 6.15, 41.5], [8.62, 6.77, 41.15], [2.6, 3.79, 40.97], [1.76, 6.14, 39.66], [1.97, 4.42, 39.48], [7.9, 3.8, 39.13], [6.82, 3.28, 38.97], [4.1, 7.42, 38.81], [2.43, 7.21, 38.47], [3.17, 3.97, 38.3], [2.32, 6.32, 36.98], [3.26, 4.86, 36.81], [4.87, 5.27, 36.52], [6.0, 5.66, 36.35], [7.14, 6.0, 36.19], [8.62, 6.74, 35.8], [2.66, 3.76, 35.59], [1.71, 6.11, 34.3], [1.99, 4.42, 34.11], [8.0, 3.61, 33.81], [6.81, 3.53, 34.02], [3.64, 8.05, 33.72], [2.21, 7.29, 33.09], [3.14, 4.07, 32.87], [7.26, 10.74, 50.36], [7.37, 9.22, 49.83], [6.13, 8.11, 49.84], [4.92, 7.89, 49.79], [9.6, 12.29, 49.72], [7.98, 11.82, 49.31], [8.78, 8.62, 49.05], [8.1, 11.03, 47.72], [9.04, 9.56, 47.57], [3.19, 9.92, 47.33], [4.29, 10.35, 47.08], [5.41, 10.75, 46.85], [6.94, 11.47, 46.51], [8.41, 8.49, 46.34], [7.59, 10.85, 45.03], [7.79, 9.13, 44.85], [6.24, 8.51, 44.5], [5.16, 7.99, 44.34], [2.44, 12.13, 44.18], [8.26, 11.91, 43.84], [8.99, 8.68, 43.67], [8.16, 11.03, 42.34], [9.09, 9.56, 42.17], [3.27, 9.78, 41.82], [4.33, 10.34, 41.67], [5.41, 10.85, 41.5], [6.96, 11.48, 41.15], [8.43, 8.5, 40.97], [7.59, 10.85, 39.66], [7.79, 9.13, 39.48], [6.24, 8.51, 39.13], [5.16, 7.99, 38.97], [2.44, 12.13, 38.81], [8.26, 11.91, 38.47], [8.99, 8.68, 38.3], [8.14, 11.03, 36.97], [9.07, 9.55, 36.8], [3.23, 9.91, 36.47], [4.32, 10.4, 36.31], [5.42, 10.87, 36.16], [6.96, 11.49, 35.79], [8.4, 8.47, 35.63], [7.6, 10.79, 34.3], [7.58, 9.04, 34.2], [5.96, 8.52, 34.2], [4.8, 8.27, 33.93], [2.55, 12.28, 33.94], [8.5, 11.91, 33.35], [8.4, 8.4, 32.85], [3.1, 1.32, 50.36], [5.71, 13.93, 49.83], [4.46, 12.82, 49.84], [3.26, 12.59, 49.79], [5.44, 2.88, 49.72], [3.82, 2.4, 49.31], [7.12, 13.33, 49.05], [3.94, 1.61, 47.72], [4.88, 0.14, 47.57], [6.52, 0.5, 47.33], [7.62, 0.94, 47.08], [1.25, 1.33, 46.85], [2.77, 2.05, 46.51], [6.75, 13.2, 46.34], [3.43, 1.43, 45.03], [6.13, 13.83, 44.85], [4.58, 13.21, 44.5], [3.49, 12.7, 44.34], [5.77, 2.71, 44.18], [4.1, 2.5, 43.84], [7.33, 13.38, 43.67], [4.0, 1.61, 42.34], [4.93, 0.14, 42.17], [6.6, 0.36, 41.82], [0.17, 0.93, 41.67], [1.25, 1.44, 41.5], [2.8, 2.06, 41.15], [6.76, 13.2, 40.97], [3.43, 1.43, 39.66], [6.13, 13.83, 39.48], [4.58, 13.21, 39.13], [3.49, 12.7, 38.97], [5.77, 2.71, 38.81], [4.1, 2.5, 38.47], [7.33, 13.38, 38.3], [4.01, 1.61, 36.97], [4.97, 0.17, 36.82], [6.61, 0.53, 36.5], [0.24, 0.91, 36.26], [1.37, 1.25, 36.01], [2.87, 2.03, 35.73], [6.85, 13.23, 35.6], [3.58, 1.46, 34.21], [6.34, 13.85, 34.06], [4.81, 13.12, 33.69], [3.69, 12.72, 33.81], [5.62, 3.43, 34.21], [4.27, 2.82, 33.31], [7.53, 13.26, 32.96]], "largest_force_eV_per_A": 0.044}, "notes_on_the_results": {"warnings": ["Th₃P₄'s bare levels, and so the dipole, are those of its partly filled plane, and may be far from a real surface's. So may the line-up, where the crystals hardly bond.", "The joined cell has rearranged, moving an atom of P in Th₃P₄ by 1.3 Å, and another search could end elsewhere."]}, "run_times": ["structure search with the learned potential PET-MAD and D3 (259 atoms): 907 s on 16 vCPUs (AMD EPYC).", "r²SCAN+rVV10 potentials and edges of a bulk crystal in our DFT code, 2 runs (14 atoms): 5 to 12 s each on 16 vCPUs (AMD EPYC).", "HSE06 band edges of a bulk crystal in our DFT code, 2 runs (14 atoms): 16 to 38 s each on 16 vCPUs (AMD EPYC).", "r²SCAN+rVV10 relaxation of a slab in our DFT code, 3 runs (112 to 259 atoms): 93 to 1,909 s each on 16 vCPUs (AMD EPYC, Intel Xeon).", "r²SCAN+rVV10 single point of a slab in our DFT code, 3 runs (112 to 259 atoms): 109 to 690 s each on 16 vCPUs (Intel Xeon)."]}